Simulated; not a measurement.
{"material": "Im-3m W(110) on Fd-3m Ge(110)", "family": "metals on semiconductors and insulators", "design": {"substrate": "Ge", "film": "W", "fit": 1}, "method": "One abrupt interface between two stoichiometric slabs in vacuum, at 0 K, with the film strained to the substrate. Indices are on the axes of each space group's standard setting. Each crystal was relaxed beforehand in r²SCAN+rVV10 in VASP. The learned potential PET-MAD ranked its faces and endings, and with D3 chose the arrangement, and but for magnetic metals and some other magnets set the film's thinning and inner displacements and each slab's far face, which DFT holds as they are. r²SCAN+rVV10 in our DFT code (PAW, 480 eV, dipole correction) relaxed up to 6 Å on each side of the interface, and the same atoms of each slab alone, for up to three pairs of endings. The values are those of the pair with the highest work of separation less the cost of its two cuts, which is the potential's less what the bare slabs gain in DFT. Band edges are those of the unstrained bulk crystals in HSE06, plus any spin–orbit shift from r²SCAN in VASP, lined up by the atoms' potentials in each slab's middle, and followed to the interface along any field there.", "check_against_measurements": {"summary": "The barriers were compared with published measurements on 249 pairs, whatever face was measured and with a pair's two barriers related by its measured gap, and were 0.45 eV off for electrons and 0.53 for holes (root mean square), with the largest misses on wide gaps. Their differences between two substrates under one metal beat predicting none, though for electrons only narrowly without the gaps of over 5 eV, but those between two metals on one substrate didn't: they were 0.44 eV off against 0.38, though 70% of those measured at 0.2 eV or more had the right sign. The works were compared with those of 62 pairs, mostly from liquid drops on ceramics or glass and then raised by 28% (the median by which the solid metals' calculated surface energies exceed their liquids' measured surface tensions), and were 0.76 J/m² too high on average, most of all on nitrides, SiC and diamond, and their differences were worse than predicting none (1.04 against 0.54 J/m²). The dipole is unchecked. Where two metals' barriers were calculated to differ by 0.65 eV or more, the measured difference was typically a third of that, so a ranking of metals is the calculation's, and may not hold in real contacts. The 25 electron barriers that were calculated at 0.6 eV or less, with 1.5 eV or more for holes, were 0.5 eV too low on average. About a fifth of the library was added after this comparison: most of its magnets, ordered alloys and semimetals, every crystal of over 24 atoms, and those with Pr, Nd or a noble gas. Eleven electron barriers with those metals, seven of them Cr's, were then 0.77 eV off, or 0.43 without Cr on BN, which was 2.2 eV too low. Three more were stopped unfinished.", "properties": {"electron barrier": {"bar": "missed, with an error in a change of substrate of 0.63 eV, against a bar of 0.40 and 1.31 for predicting no change", "least_change_taken_as_resolved": "0.65 eV"}, "hole barrier": {"bar": "missed, with an error in a change of substrate of 0.80 eV, against a bar of 0.40 and 1.71 for predicting no change", "least_change_taken_as_resolved": "0.8 eV"}}, "failed": {"a barrier's change between two metals on one substrate": "an error of 0.44 eV, against a bar of 0.40 and 0.38 for predicting no change", "work of separation": "an error in a change of 1.04 J/m², against a bar of 0.45 and 0.54 for predicting no change"}}, "warnings": ["Nothing tests how far the two crystals would react in time, or whether this interface could be grown. Other faces, endings or oxygen contents can give very different values."], "caution": "Some of these results are doubtful; see the notes after them.", "substrate": {"formula": "Ge", "space_group": "Fd-3m", "lattice_lengths_A": [5.658, 5.658, 5.658], "face": "(110)", "cells_in_the_ending": 1, "outer_planes_before_relaxing": "Ge₂, Ge₂ at 2.0 Å", "hse06_gap_eV": 0.67, "r2scan_rvv10_gap_without_spin_orbit_coupling_eV": 0.44, "spin_orbit_coupling_included": true, "bare_ionisation_energy_eV": 4.77, "bare_electron_affinity_eV": 4.1}, "film": {"formula": "W", "space_group": "Im-3m", "lattice_lengths_A": [3.159, 3.159, 3.159], "face": "(110)", "cells_in_the_ending": 1, "outer_planes_before_relaxing": "W, W at 2.2 Å", "note": "The lattice lengths are the unstrained crystal's, and the bare levels the strained film's.", "bare_work_function_eV": 4.77}, "fit": "6 cells of W(110) on 2 of Ge(110), with [1-1-1] along [001], in 45.3 Å² and 84 atoms; the film is strained by +3.4% and +3.4% in the plane and −2.5% along its normal", "values": {"electron_barrier_eV": 0.48, "hole_barrier_eV": 0.19, "work_of_separation_J_per_m2": 3.67, "shortest_distance_across_A": 2.47, "interface_dipole_eV": 0.19}, "standard_errors": {}, "definitions": {"electron_barrier_eV": "The substrate's conduction edge less the Fermi level.", "hole_barrier_eV": "The Fermi level less the substrate's valence edge.", "work_of_separation_J_per_m2": "The energy to part the interface into two relaxed slabs, with the film still strained.", "shortest_distance_across_A": "The shortest distance between an atom of the substrate and one of the film.", "interface_dipole_eV": "How far joining raises the film's levels against the substrate's, from where a common vacuum level puts them."}, "search": ["the learned potential PET-MAD, with D3's dispersion, relaxed 32 placings, and has a work of separation of 3.42 J/m² for this one", "Ge ends, before relaxing and in one cell of its face, in Ge₂, Ge₂ at 2.0 Å", "the far face of Ge, away from the interface, is capped with hydrogen, which the count of atoms includes"], "other_endings": [], "bonding": "shortest distance across 2.47 Å (W–Ge, the film's atom first); contacts within 1.17 times their covalent radii and 0.7 Å of both atoms' shortest: W–Ge 26.5 per nm² at 2.47–2.89 Å", "structure": {"cell_A": [[0.0, 5.658, 0.0], [-8.002, 0.0, 0.0], [0.0, 0.0, 48.0]], "symbols": "Ge Ge Ge Ge Ge Ge Ge Ge Ge Ge Ge Ge Ge Ge Ge Ge Ge Ge Ge Ge Ge Ge H H Ge Ge Ge Ge Ge Ge Ge Ge Ge Ge Ge Ge Ge Ge Ge Ge Ge Ge Ge Ge Ge Ge H H W W W W W W W W W W W W W W W W W W W W W W W W W W W W W W W W W W W W", "substrate_atoms": 48, "positions_from_the_learned_potential_A": [[-2.0, 4.23, 8.13], [-4.0, 2.85, 8.13], [-4.0, 1.42, 10.1], [-2.0, 0.0, 10.1], [-2.0, 4.25, 12.11], [-4.0, 2.83, 12.11], [-4.0, 1.41, 14.11], [-2.0, 5.66, 14.11], [-2.0, 4.24, 16.11], [-4.0, 2.83, 16.11], [-4.0, 1.41, 18.11], [-2.0, 0.0, 18.11], [-2.0, 4.24, 20.11], [-4.0, 2.83, 20.11], [-4.0, 1.41, 22.11], [-2.0, 5.66, 22.11], [-1.99, 4.23, 24.08], [-4.0, 2.84, 24.13], [-3.99, 1.37, 26.09], [-1.99, 5.62, 26.07], [-1.8, 4.42, 28.2], [-3.95, 1.98, 28.43], [-2.0, 5.14, 6.89], [-3.99, 1.94, 6.89], [-6.0, 4.23, 8.13], [-8.0, 2.85, 8.13], [-8.0, 1.42, 10.1], [-6.0, 0.0, 10.1], [-6.0, 4.25, 12.11], [-8.0, 2.83, 12.11], [0.0, 1.41, 14.11], [-6.0, 5.66, 14.11], [-6.0, 4.24, 16.11], [0.0, 2.83, 16.11], [0.0, 1.41, 18.11], [-6.0, 0.0, 18.11], [-6.0, 4.24, 20.11], [0.0, 2.83, 20.11], [0.0, 1.41, 22.11], [-6.0, 5.66, 22.11], [-6.01, 4.24, 24.13], [-0.01, 2.84, 24.08], [-0.02, 1.44, 26.07], [-6.02, 0.05, 26.09], [-6.03, 5.06, 28.43], [-0.21, 2.65, 28.2], [-6.0, 5.14, 6.89], [-7.99, 1.94, 6.89], [-6.33, 5.42, 41.11], [-5.0, 0.71, 39.03], [-6.34, 5.42, 36.85], [-5.01, 0.71, 34.67], [-6.35, 5.4, 32.51], [-5.0, 0.71, 30.39], [-1.0, 0.71, 41.11], [-7.67, 1.65, 39.03], [-1.01, 0.71, 36.85], [-7.67, 1.65, 34.67], [-1.0, 0.71, 32.5], [-7.64, 1.56, 30.37], [-3.67, 1.65, 41.11], [-2.34, 2.59, 39.03], [-3.67, 1.65, 36.85], [-2.34, 2.6, 34.67], [-3.66, 1.68, 32.51], [-2.29, 2.61, 30.29], [-6.33, 2.59, 41.11], [-5.0, 3.54, 39.03], [-6.34, 2.59, 36.85], [-5.01, 3.54, 34.67], [-6.34, 2.6, 32.49], [-5.0, 3.53, 30.35], [-1.0, 3.54, 41.11], [-7.67, 4.48, 39.03], [-1.01, 3.54, 36.85], [-7.68, 4.47, 34.67], [-1.0, 3.54, 32.48], [-7.7, 4.46, 30.29], [-3.67, 4.48, 41.11], [-2.34, 5.42, 39.03], [-3.67, 4.48, 36.85], [-2.34, 5.42, 34.67], [-3.66, 4.48, 32.49], [-2.37, 5.51, 30.37]], "relaxed_positions_A": [[-2.0, 4.23, 8.13], [-4.0, 2.85, 8.13], [-4.0, 1.42, 10.1], [-2.0, 0.0, 10.1], [-2.0, 4.25, 12.11], [-4.0, 2.83, 12.11], [-4.0, 1.41, 14.11], [-2.0, 5.66, 14.11], [-2.0, 4.24, 16.11], [-4.0, 2.83, 16.11], [-4.0, 1.41, 18.11], [-2.0, 0.0, 18.11], [-2.0, 4.24, 20.11], [-4.0, 2.83, 20.11], [-4.0, 1.41, 22.11], [-2.0, 5.66, 22.11], [-1.99, 4.23, 24.08], [-3.99, 2.83, 24.13], [-3.98, 1.38, 26.1], [-1.98, 5.62, 26.06], [-1.71, 4.48, 28.22], [-4.0, 2.0, 28.45], [-2.0, 5.14, 6.89], [-3.99, 1.94, 6.89], [-6.0, 4.23, 8.13], [-8.0, 2.85, 8.13], [-8.0, 1.42, 10.1], [-6.0, 0.0, 10.1], [-6.0, 4.25, 12.11], [-8.0, 2.83, 12.11], [0.0, 1.41, 14.11], [-6.0, 5.66, 14.11], [-6.0, 4.24, 16.11], [0.0, 2.83, 16.11], [0.0, 1.41, 18.11], [-6.0, 0.0, 18.11], [-6.0, 4.24, 20.11], [0.0, 2.83, 20.11], [0.0, 1.41, 22.11], [-6.0, 5.66, 22.11], [-6.01, 4.24, 24.13], [-0.01, 2.84, 24.08], [-0.02, 1.45, 26.06], [-6.02, 0.04, 26.1], [-5.99, 5.06, 28.44], [-0.29, 2.59, 28.22], [-6.0, 5.14, 6.89], [-7.99, 1.94, 6.89], [-6.33, 5.42, 41.11], [-5.0, 0.71, 39.03], [-6.34, 5.42, 36.85], [-5.0, 0.71, 34.67], [-6.35, 5.39, 32.51], [-5.0, 0.71, 30.39], [-0.99, 0.71, 41.11], [-7.67, 1.65, 39.03], [-1.0, 0.71, 36.85], [-7.67, 1.65, 34.67], [-1.0, 0.71, 32.48], [-7.63, 1.55, 30.36], [-3.66, 1.65, 41.11], [-2.33, 2.59, 39.03], [-3.67, 1.65, 36.85], [-2.33, 2.6, 34.67], [-3.66, 1.68, 32.51], [-2.3, 2.64, 30.29], [-6.33, 2.59, 41.11], [-5.0, 3.54, 39.03], [-6.34, 2.59, 36.85], [-5.0, 3.54, 34.67], [-6.34, 2.59, 32.49], [-5.0, 3.54, 30.34], [-0.99, 3.54, 41.11], [-7.67, 4.48, 39.03], [-1.0, 3.54, 36.85], [-7.68, 4.48, 34.67], [-1.0, 3.54, 32.48], [-7.7, 4.44, 30.29], [-3.66, 4.48, 41.11], [-2.33, 5.42, 39.03], [-3.67, 4.48, 36.85], [-2.34, 5.42, 34.67], [-3.67, 4.48, 32.49], [-2.38, 5.52, 30.36]], "largest_force_eV_per_A": 0.023}, "notes_on_the_results": {"known_limit": "Against measurements of liquid metals on crystals with a gap, this method's works of separation did worse than predicting no change. They are those of ideal, clean faces, and can be many times the measured ones, above all on diamond, SiC and nitrides. Our DFT code often warns that a k-mesh, which is shifted off Γ, lacks the crystal's symmetry. For 107 bulk crystals with that warning, the HSE06 gaps were within 0.1 eV of VASP's. Its effect on the slabs is untested. ", "warnings": ["Alone, the slab of Ge has states deep in its gap, as a face that isn't fully reconstructed does. Its bare levels, the dipole and the work may therefore be far from a real surface's, and so may the line-up where the crystals hardly bond.", "The crystals have begun to react or mix, and the values include that. These atoms have lost at least half of their shortest bonds to their own crystal, and are bonded to the other: 2 Ge of Ge (from Ge to W)."]}, "run_times": ["structure search with the learned potential PET-MAD and D3 (84 atoms): 106 s on 16 vCPUs (Intel Xeon).", "r²SCAN+rVV10 potentials and edges of a bulk crystal in our DFT code (2 atoms): 3 s on 16 vCPUs (AMD EPYC).", "HSE06 band edges of a bulk crystal in our DFT code (2 atoms): 4 s on 16 vCPUs (AMD EPYC).", "r²SCAN+rVV10 relaxation of a slab in our DFT code, 3 runs (36 to 84 atoms): 61 to 220 s each on 16 vCPUs (AMD EPYC, Intel Xeon).", "r²SCAN+rVV10 single point of a slab in our DFT code, 3 runs (36 to 84 atoms): 59 to 730 s each on 16 vCPUs (AMD EPYC, Intel Xeon)."]}